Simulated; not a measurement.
{"material": "Fddd Sc₂S₃(001) on Pnma CuSbS₂(001)", "family": "junctions of semiconductors and insulators", "design": {"substrate": "CuSbS2", "film": "Sc2S3", "fit": 1}, "method": "One abrupt interface between two stoichiometric slabs in vacuum, at 0 K, with the film strained to the substrate. Indices are on the axes of each space group's standard setting. Each crystal was relaxed beforehand in r²SCAN+rVV10 in VASP. The learned potential PET-MAD ranked its faces and endings, and with D3 chose the arrangement, and but for magnetic metals and some other magnets set the film's thinning and inner displacements and each slab's far face, which DFT holds as they are. r²SCAN+rVV10 in our DFT code (PAW, 480 eV, dipole correction) relaxed up to 6 Å on each side of the interface, and the same atoms of each slab alone, for up to three pairs of endings. The values are those of the pair with the highest work of separation less the cost of its two cuts, which is the potential's less what the bare slabs gain in DFT. Band edges are those of the unstrained bulk crystals in HSE06, plus any spin–orbit shift from r²SCAN in VASP, lined up by the atoms' potentials in each slab's middle, and followed to the interface along any field there.", "check_against_measurements": {"summary": "The valence offsets were compared with published measurements on 103 pairs, whatever face was measured, and the conduction offsets on 40, many of them derived from measured gaps. They were 0.91 and 0.93 eV off (root mean square). Half of the valence offsets were within 0.38 eV, but 19 missed by over 1 eV, and the worst by 3.9 eV. Sorted afterwards, those with a face that is said to be made neutral by a partly filled plane, or with a warning of a field, did no better than predicting no change, and those with a gap of over 6 eV were about 1.2 eV off. The work and the dipole are unchecked. About a fifth of the library was added after this comparison: most of its magnets, ordered alloys and semimetals, every crystal of over 24 atoms, and those with Pr, Nd or a noble gas.", "properties": {"valence offset": {"bar": "missed, with a mean error in a change of 0.92 eV, against a bar of 0.35 and 1.76 for predicting no change", "least_change_taken_as_resolved": "0.95 eV"}, "conduction offset": {"bar": "missed, with a mean error in a change of 0.70 eV, against a bar of 0.35 and 1.42 for predicting no change", "least_change_taken_as_resolved": "0.95 eV"}}}, "known_limit": "Our DFT code often warns that a k-mesh, which is shifted off Γ, lacks the crystal's symmetry. For 107 bulk crystals with that warning, the HSE06 gaps were within 0.1 eV of VASP's. Its effect on the slabs is untested.", "warnings": ["Nothing tests how far the two crystals would react in time, or whether this interface could be grown. Other faces, endings or oxygen contents can give very different values."], "substrate": {"formula": "CuSbS2", "space_group": "Pnma", "lattice_lengths_A": [6.042, 3.769, 14.415], "face": "(001)", "cells_in_the_ending": 1, "outer_planes_before_relaxing": "Sb, S at 0.5 Å, CuS at 1.6 Å", "on_the_relaxed_bare_face": "each element's outermost atom lies at a depth of 0.0 Å for Sb, 0.4 Å for S and 1.5 Å for Cu", "hse06_gap_eV": 1.64, "r2scan_rvv10_gap_without_spin_orbit_coupling_eV": 1.0, "spin_orbit_coupling_included": true, "bare_ionisation_energy_eV": 5.09, "bare_electron_affinity_eV": 3.45}, "film": {"formula": "Sc2S3", "space_group": "Fddd", "lattice_lengths_A": [7.385, 10.382, 22.053], "face": "(001)", "cells_in_the_ending": 1, "outer_planes_before_relaxing": "ScS₂, Sc₂S₂ at 1.8 Å", "on_the_relaxed_bare_face": "each element's outermost atom lies at a depth of 0.0 Å for S and 0.3 Å for Sc", "note": "The lattice lengths are the unstrained crystal's, and the bare levels the strained film's.", "hse06_gap_eV": 1.93, "r2scan_rvv10_gap_without_spin_orbit_coupling_eV": 1.31, "spin_orbit_coupling_included": false, "bare_ionisation_energy_eV": 6.01, "bare_electron_affinity_eV": 4.07}, "fit": "3 cells of Sc₂S₃(001) on 5 of CuSbS₂(001), with [100] along [1-10], in 113.9 Å² and 280 atoms; the film is strained by +3.4% and −4.3% in the plane and +0.9% along its normal", "values": {"valence_offset_eV": -0.64, "conduction_offset_eV": -0.34, "work_of_separation_J_per_m2": 0.57, "shortest_distance_across_A": 2.65, "interface_dipole_eV": 0.28, "alignment": "staggered (type II), with the lower conduction edge in Sc₂S₃ and the higher valence edge in CuSbS₂"}, "standard_errors": {}, "definitions": {"valence_offset_eV": "The film's valence edge less the substrate's.", "conduction_offset_eV": "The film's conduction edge less the substrate's.", "work_of_separation_J_per_m2": "The energy to part the interface into two relaxed slabs, with the film still strained.", "shortest_distance_across_A": "The shortest distance between an atom of the substrate and one of the film.", "interface_dipole_eV": "How far joining raises the film's levels against the substrate's, from where a common vacuum level puts them."}, "search": ["the learned potential PET-MAD, with D3's dispersion, relaxed 32 placings of 2 pairs of endings, and has a work of separation of 0.63 J/m² for this one", "CuSbS₂ ends, before relaxing and in one cell of its face, in Sb, S at 0.5 Å, CuS at 1.6 Å", "Sc₂S₃ ends, before relaxing and in one cell of its face, in ScS₂, Sc₂S₂ at 1.8 Å"], "other_endings": ["in the same DFT with CuSbS₂ ending in CuS, S at 1.2 Å, Sb at 1.7 Å, which ranks 0.03 J/m² behind: valence offset +0.21 eV, conduction offset +0.51 eV, dipole +0.34 eV and work of separation 0.55 J/m², with a bare ionisation energy of 5.87 eV for CuSbS₂ and S–Cu nearest across (its joined cell's furthest atom, of S, moved 1.48 Å; less sure, for a rearranged joined cell)"], "bonding": "shortest distance across 2.65 Å (Sc–S, the film's atom first); contacts within 1.17 times their covalent radii and 0.7 Å of both atoms' shortest: Sc–S 2.6 per nm² at 2.65–2.77 Å, S–Sb 0.9 per nm² at 2.79 Å", "structure": {"cell_A": [[3.769, 6.042, 0.0], [-15.075, 6.042, 0.0], [0.0, 0.0, 64.0]], "symbols": "Sb S Cu S S Cu S Sb Sb S Cu S S Cu S Sb Sb S Cu S S Cu S Sb Sb S Cu S S Cu S Sb Sb S Cu S S Cu S Sb Sb S Cu S S Cu S Sb Sb S Cu S S Cu S Sb Sb S Cu S S Cu S Sb Sb S Cu S S Cu S Sb Sb S Cu S S Cu S Sb Sb S Cu S S Cu S Sb Sb S Cu S S Cu S Sb Sb S Cu S S Cu S Sb Sb S Cu S S Cu S Sb Sb S Cu S S Cu S Sb Sb S Cu S S Cu S Sb Sb S Cu S S Cu S Sb Sb S Cu S S Cu S Sb Sb S Cu S S Cu S Sb Sb S Cu S S Cu S Sb Sc S S Sc S S Sc S S Sc Sc S S Sc S S Sc S S Sc Sc S S Sc S S Sc S S Sc Sc S S Sc S S Sc S S Sc Sc S S Sc S S Sc S S Sc Sc S S Sc S S Sc S S Sc Sc S S Sc S S Sc S S Sc Sc S S Sc S S Sc S S Sc Sc S S Sc S S Sc S S Sc Sc S S Sc S S Sc S S Sc Sc S S Sc S S Sc S S Sc Sc S S Sc S S Sc S S Sc", "substrate_atoms": 160, "positions_from_the_learned_potential_A": [[-10.36, 10.54, 7.31], [-10.36, 6.82, 7.69], [-8.47, 7.54, 8.76], [-8.48, 9.8, 8.89], [-8.48, 6.81, 10.93], [-8.48, 10.57, 11.03], [-10.36, 9.82, 12.08], [-10.36, 7.41, 12.57], [-8.48, 10.71, 14.4], [-8.48, 8.31, 14.89], [-10.36, 7.56, 15.97], [-10.36, 11.33, 16.06], [-10.36, 8.31, 18.12], [-10.36, 10.58, 18.21], [-12.25, 5.29, 19.29], [-8.48, 7.69, 19.78], [-10.36, 10.43, 21.61], [-10.36, 6.79, 22.09], [-8.48, 7.55, 23.18], [-8.48, 9.82, 23.26], [-8.48, 6.8, 25.33], [-8.48, 10.57, 25.42], [-10.36, 9.82, 26.5], [-10.36, 7.41, 26.98], [-8.48, 10.71, 28.82], [-8.48, 8.31, 29.3], [-10.36, 7.52, 30.29], [-10.35, 11.33, 30.46], [-10.43, 8.33, 32.38], [-10.34, 10.56, 32.65], [-12.25, 5.24, 33.75], [-8.54, 7.6, 34.07], [-10.36, 4.49, 7.31], [-6.59, 6.82, 7.69], [-4.7, 7.54, 8.76], [-8.48, 3.76, 8.89], [-4.72, 6.81, 10.93], [-8.48, 4.53, 11.03], [-6.6, 9.82, 12.08], [-6.6, 7.41, 12.57], [-8.48, 4.67, 14.4], [-4.71, 8.31, 14.89], [-6.6, 7.56, 15.97], [-10.36, 5.28, 16.06], [-6.6, 8.31, 18.12], [-10.36, 4.54, 18.21], [-8.48, 5.29, 19.29], [-4.71, 7.69, 19.78], [-10.36, 4.39, 21.61], [-6.6, 6.79, 22.09], [-4.71, 7.55, 23.18], [-8.48, 3.78, 23.26], [-4.71, 6.8, 25.33], [-8.48, 4.53, 25.42], [-6.6, 9.82, 26.5], [-6.6, 7.41, 26.98], [-8.48, 4.67, 28.82], [-4.71, 8.31, 29.3], [-6.59, 7.56, 30.38], [-10.39, 5.26, 30.44], [-6.58, 8.34, 32.52], [-10.44, 4.53, 32.62], [-8.49, 5.31, 33.39], [-4.7, 7.87, 34.12], [-6.59, 4.49, 7.31], [-2.82, 6.82, 7.69], [-0.93, 7.54, 8.76], [-4.71, 3.76, 8.89], [-0.95, 6.81, 10.93], [-4.71, 4.53, 11.03], [-6.6, 3.77, 12.08], [-2.83, 7.41, 12.57], [-4.71, 4.67, 14.4], [-4.71, 2.27, 14.89], [-2.83, 7.56, 15.97], [-6.6, 5.28, 16.06], [-2.83, 8.31, 18.12], [-6.6, 4.54, 18.21], [-4.71, 5.29, 19.29], [-0.94, 7.69, 19.78], [-6.6, 4.39, 21.61], [-2.83, 6.79, 22.09], [-0.94, 7.55, 23.18], [-4.71, 3.78, 23.26], [-0.94, 6.8, 25.33], [-4.71, 4.53, 25.42], [-6.6, 3.77, 26.5], [-2.83, 7.41, 26.98], [-4.71, 4.67, 28.82], [-4.71, 2.27, 29.3], [-2.83, 7.51, 30.33], [-6.56, 5.27, 30.46], [-2.83, 8.32, 32.45], [-6.49, 4.55, 32.66], [-4.79, 5.42, 33.91], [-0.92, 7.7, 34.07], [0.95, 4.49, 7.31], [-14.13, 6.82, 7.69], [-12.24, 7.54, 8.76], [-12.24, 9.8, 8.89], [-12.25, 6.81, 10.93], [-12.25, 10.57, 11.03], [0.94, 3.77, 12.08], [-14.13, 7.41, 12.57], [2.83, 4.67, 14.4], [-12.25, 8.31, 14.89], [0.94, 1.52, 15.97], [0.94, 5.28, 16.06], [0.94, 2.26, 18.12], [0.94, 4.54, 18.21], [2.83, 5.29, 19.29], [-12.25, 7.69, 19.78], [0.94, 4.39, 21.61], [-14.13, 6.79, 22.09], [-12.25, 7.55, 23.18], [-12.25, 9.82, 23.26], [-12.25, 6.8, 25.33], [-12.25, 10.57, 25.42], [0.94, 3.77, 26.5], [-14.13, 7.41, 26.98], [2.83, 4.67, 28.82], [-12.25, 8.31, 29.3], [0.95, 1.53, 30.41], [0.93, 5.3, 30.44], [0.96, 2.28, 32.57], [0.93, 4.54, 32.58], [2.82, 5.34, 33.49], [-12.18, 7.7, 34.07], [-2.82, 4.49, 7.31], [0.95, 6.82, 7.69], [-0.93, 1.5, 8.76], [-0.94, 3.76, 8.89], [-0.95, 0.77, 10.93], [-0.94, 4.53, 11.03], [-2.83, 3.77, 12.08], [-2.83, 1.37, 12.57], [-0.94, 4.67, 14.4], [-0.94, 2.27, 14.89], [-2.83, 1.52, 15.97], [-2.83, 5.28, 16.06], [-2.83, 2.26, 18.12], [-2.83, 4.54, 18.21], [-0.94, 5.29, 19.29], [-0.94, 1.65, 19.78], [-2.83, 4.39, 21.61], [0.94, 6.79, 22.09], [-0.94, 1.51, 23.18], [-0.94, 3.78, 23.26], [-0.94, 0.76, 25.33], [-0.94, 4.53, 25.42], [-2.83, 3.77, 26.5], [-2.83, 1.37, 26.98], [-0.94, 4.67, 28.82], [-0.94, 2.27, 29.3], [-2.83, 1.54, 30.39], [-2.83, 5.24, 30.53], [-2.8, 2.35, 32.5], [-2.86, 4.57, 32.93], [-0.82, 5.23, 33.79], [-0.94, 1.56, 34.17], [-7.26, 8.06, 56.39], [-9.26, 9.45, 56.68], [-5.26, 6.67, 56.69], [-10.4, 8.06, 54.9], [-8.24, 6.52, 54.79], [-6.28, 9.6, 54.79], [-12.29, 5.04, 54.9], [-5.15, 6.63, 53.03], [-9.37, 9.49, 53.03], [-7.26, 8.06, 52.96], [-10.4, 8.06, 51.12], [-6.25, 9.49, 51.11], [-8.28, 6.63, 51.11], [-9.15, 5.04, 49.33], [-9.44, 9.55, 49.29], [-5.08, 6.57, 49.29], [-7.26, 8.06, 49.27], [-8.3, 6.58, 47.49], [-6.23, 9.55, 47.49], [-10.4, 8.06, 47.45], [-9.15, 5.04, 45.58], [-4.98, 6.52, 45.54], [-9.55, 9.6, 45.54], [-6.0, 5.04, 43.76], [-6.33, 9.59, 43.74], [-8.19, 6.53, 43.74], [-4.12, 8.06, 43.7], [-9.54, 9.65, 41.91], [-4.99, 6.47, 41.91], [-9.15, 5.04, 41.9], [-6.02, 5.03, 40.04], [-8.12, 6.46, 39.99], [-6.4, 9.65, 40.0], [-7.24, 8.07, 38.21], [-5.0, 6.54, 38.21], [-9.49, 9.55, 38.13], [-9.12, 5.0, 38.14], [-6.44, 9.61, 36.38], [-7.89, 6.41, 36.46], [-12.27, 4.98, 36.4], [-13.54, 8.06, 56.39], [-0.46, 3.41, 56.68], [-11.54, 6.67, 56.69], [-1.61, 2.02, 54.9], [-14.52, 6.52, 54.79], [-12.56, 9.6, 54.79], [0.28, 5.04, 54.9], [-11.43, 6.63, 53.03], [-0.58, 3.45, 53.03], [-13.55, 8.06, 52.96], [-1.61, 2.02, 51.12], [-12.53, 9.49, 51.11], [-14.56, 6.63, 51.11], [-11.66, 11.08, 49.33], [-0.65, 3.51, 49.29], [-11.36, 6.57, 49.29], [-13.54, 8.06, 49.27], [-14.58, 6.58, 47.49], [-12.51, 9.55, 47.49], [-1.61, 2.02, 47.45], [-11.66, 11.09, 45.58], [-11.26, 6.52, 45.54], [-0.76, 3.56, 45.54], [-12.29, 5.04, 43.76], [-12.61, 9.59, 43.74], [-14.47, 6.53, 43.74], [-10.4, 8.06, 43.7], [-0.74, 3.61, 41.91], [-11.27, 6.47, 41.91], [-11.66, 11.08, 41.9], [-12.3, 5.04, 40.0], [-14.41, 6.46, 39.96], [-12.68, 9.65, 39.98], [-13.55, 8.07, 38.18], [-11.32, 6.52, 38.1], [-0.72, 3.51, 38.2], [-11.71, 11.09, 38.11], [2.19, 3.65, 36.38], [-14.32, 6.49, 36.36], [0.08, 5.0, 36.42], [-4.75, 2.02, 56.39], [-6.75, 3.41, 56.68], [1.02, 6.67, 56.69], [-4.12, 8.06, 54.9], [-1.96, 6.52, 54.79], [-3.77, 3.56, 54.79], [-6.01, 5.04, 54.9], [1.13, 6.63, 53.03], [-6.86, 3.45, 53.03], [-4.75, 2.02, 52.96], [-4.12, 8.06, 51.12], [-3.74, 3.45, 51.11], [-2.0, 6.63, 51.11], [-2.87, 5.04, 49.33], [-6.93, 3.51, 49.29], [1.2, 6.57, 49.29], [-4.75, 2.02, 49.27], [-2.01, 6.58, 47.49], [-3.72, 3.5, 47.49], [-4.12, 8.06, 47.45], [-2.87, 5.04, 45.58], [1.3, 6.52, 45.54], [-7.04, 3.56, 45.54], [0.28, 5.04, 43.76], [-3.82, 3.55, 43.74], [-1.91, 6.53, 43.74], [-1.61, 2.02, 43.7], [-7.02, 3.61, 41.91], [1.29, 6.47, 41.91], [-2.86, 5.04, 41.9], [0.29, 5.03, 40.03], [-1.81, 6.47, 40.08], [-3.92, 3.58, 40.09], [-4.75, 2.02, 38.26], [1.18, 6.51, 38.09], [-6.92, 3.54, 38.13], [-2.86, 5.0, 38.29], [-3.8, 3.51, 36.5], [-1.95, 6.55, 36.54], [-5.79, 5.01, 36.45]], "relaxed_positions_A": [[-10.36, 10.54, 7.31], [-10.36, 6.82, 7.69], [-8.47, 7.54, 8.76], [-8.48, 9.8, 8.89], [-8.48, 6.81, 10.93], [-8.48, 10.57, 11.03], [-10.36, 9.82, 12.08], [-10.36, 7.41, 12.57], [-8.48, 10.71, 14.4], [-8.48, 8.31, 14.89], [-10.36, 7.56, 15.97], [-10.36, 11.33, 16.06], [-10.36, 8.31, 18.12], [-10.36, 10.58, 18.21], [-12.25, 5.29, 19.29], [-8.48, 7.69, 19.78], [-10.36, 10.43, 21.61], [-10.36, 6.79, 22.09], [-8.48, 7.55, 23.18], [-8.48, 9.82, 23.26], [-8.48, 6.8, 25.33], [-8.48, 10.57, 25.42], [-10.36, 9.82, 26.5], [-10.36, 7.41, 26.98], [-8.48, 10.71, 28.82], [-8.48, 8.31, 29.3], [-10.36, 7.52, 30.3], [-10.35, 11.34, 30.47], [-10.44, 8.34, 32.38], [-10.35, 10.59, 32.63], [-12.26, 5.22, 33.76], [-8.57, 7.61, 34.05], [-10.36, 4.49, 7.31], [-6.59, 6.82, 7.69], [-4.7, 7.54, 8.76], [-8.48, 3.76, 8.89], [-4.72, 6.81, 10.93], [-8.48, 4.53, 11.03], [-6.6, 9.82, 12.08], [-6.6, 7.41, 12.57], [-8.48, 4.67, 14.4], [-4.71, 8.31, 14.89], [-6.6, 7.56, 15.97], [-10.36, 5.28, 16.06], [-6.6, 8.31, 18.12], [-10.36, 4.54, 18.21], [-8.48, 5.29, 19.29], [-4.71, 7.69, 19.78], [-10.36, 4.39, 21.61], [-6.6, 6.79, 22.09], [-4.71, 7.55, 23.18], [-8.48, 3.78, 23.26], [-4.71, 6.8, 25.33], [-8.48, 4.53, 25.42], [-6.6, 9.82, 26.5], [-6.6, 7.41, 26.98], [-8.48, 4.67, 28.82], [-4.71, 8.31, 29.3], [-6.58, 7.57, 30.42], [-10.39, 5.26, 30.44], [-6.55, 8.35, 32.57], [-10.45, 4.53, 32.6], [-8.51, 5.33, 33.38], [-4.67, 7.85, 34.17], [-6.59, 4.49, 7.31], [-2.82, 6.82, 7.69], [-0.93, 7.54, 8.76], [-4.71, 3.76, 8.89], [-0.95, 6.81, 10.93], [-4.71, 4.53, 11.03], [-6.6, 3.77, 12.08], [-2.83, 7.41, 12.57], [-4.71, 4.67, 14.4], [-4.71, 2.27, 14.89], [-2.83, 7.56, 15.97], [-6.6, 5.28, 16.06], [-2.83, 8.31, 18.12], [-6.6, 4.54, 18.21], [-4.71, 5.29, 19.29], [-0.94, 7.69, 19.78], [-6.6, 4.39, 21.61], [-2.83, 6.79, 22.09], [-0.94, 7.55, 23.18], [-4.71, 3.78, 23.26], [-0.94, 6.8, 25.33], [-4.71, 4.53, 25.42], [-6.6, 3.77, 26.5], [-2.83, 7.41, 26.98], [-4.71, 4.67, 28.82], [-4.71, 2.27, 29.3], [-2.82, 7.52, 30.35], [-6.57, 5.29, 30.46], [-2.84, 8.35, 32.46], [-6.5, 4.58, 32.64], [-4.79, 5.4, 33.92], [-0.93, 7.7, 34.06], [0.95, 4.49, 7.31], [-14.13, 6.82, 7.69], [-12.24, 7.54, 8.76], [-12.24, 9.8, 8.89], [-12.25, 6.81, 10.93], [-12.25, 10.57, 11.03], [0.94, 3.77, 12.08], [-14.13, 7.41, 12.57], [2.83, 4.67, 14.4], [-12.25, 8.31, 14.89], [0.94, 1.52, 15.97], [0.94, 5.28, 16.06], [0.94, 2.26, 18.12], [0.94, 4.54, 18.21], [2.83, 5.29, 19.29], [-12.25, 7.69, 19.78], [0.94, 4.39, 21.61], [-14.13, 6.79, 22.09], [-12.25, 7.55, 23.18], [-12.25, 9.82, 23.26], [-12.25, 6.8, 25.33], [-12.25, 10.57, 25.42], [0.94, 3.77, 26.5], [-14.13, 7.41, 26.98], [2.83, 4.67, 28.82], [-12.25, 8.31, 29.3], [0.95, 1.54, 30.45], [0.93, 5.3, 30.44], [0.98, 2.3, 32.6], [0.93, 4.54, 32.54], [2.8, 5.34, 33.51], [-12.16, 7.68, 34.08], [-2.82, 4.49, 7.31], [0.95, 6.82, 7.69], [-0.93, 1.5, 8.76], [-0.94, 3.76, 8.89], [-0.95, 0.77, 10.93], [-0.94, 4.53, 11.03], [-2.83, 3.77, 12.08], [-2.83, 1.37, 12.57], [-0.94, 4.67, 14.4], [-0.94, 2.27, 14.89], [-2.83, 1.52, 15.97], [-2.83, 5.28, 16.06], [-2.83, 2.26, 18.12], [-2.83, 4.54, 18.21], [-0.94, 5.29, 19.29], [-0.94, 1.65, 19.78], [-2.83, 4.39, 21.61], [0.94, 6.79, 22.09], [-0.94, 1.51, 23.18], [-0.94, 3.78, 23.26], [-0.94, 0.76, 25.33], [-0.94, 4.53, 25.42], [-2.83, 3.77, 26.5], [-2.83, 1.37, 26.98], [-0.94, 4.67, 28.82], [-0.94, 2.27, 29.3], [-2.82, 1.54, 30.4], [-2.83, 5.25, 30.53], [-2.82, 2.35, 32.51], [-2.85, 4.59, 32.87], [-0.81, 5.22, 33.8], [-0.95, 1.56, 34.18], [-7.26, 8.06, 56.41], [-9.26, 9.45, 56.7], [-5.26, 6.67, 56.71], [-10.4, 8.06, 54.92], [-8.24, 6.52, 54.81], [-6.28, 9.6, 54.81], [-12.28, 5.04, 54.92], [-5.15, 6.63, 53.05], [-9.37, 9.49, 53.05], [-7.26, 8.06, 52.98], [-10.4, 8.06, 51.14], [-6.25, 9.49, 51.13], [-8.28, 6.63, 51.13], [-9.14, 5.04, 49.35], [-9.44, 9.55, 49.31], [-5.07, 6.57, 49.31], [-7.26, 8.06, 49.29], [-8.29, 6.58, 47.5], [-6.23, 9.54, 47.51], [-10.4, 8.06, 47.47], [-9.14, 5.04, 45.6], [-4.98, 6.52, 45.56], [-9.55, 9.6, 45.56], [-6.0, 5.03, 43.78], [-6.33, 9.59, 43.76], [-8.19, 6.53, 43.76], [-4.12, 8.06, 43.72], [-9.53, 9.65, 41.93], [-4.99, 6.47, 41.93], [-9.14, 5.04, 41.92], [-6.01, 5.03, 40.05], [-8.13, 6.46, 40.01], [-6.39, 9.66, 40.02], [-7.23, 8.07, 38.24], [-5.0, 6.54, 38.23], [-9.49, 9.55, 38.15], [-9.11, 5.0, 38.14], [-6.44, 9.61, 36.4], [-7.88, 6.42, 36.47], [-12.27, 4.98, 36.41], [-13.54, 8.06, 56.41], [-0.46, 3.41, 56.7], [-11.54, 6.67, 56.71], [-1.61, 2.02, 54.92], [-14.52, 6.52, 54.81], [-12.56, 9.6, 54.81], [0.28, 5.04, 54.92], [-11.43, 6.63, 53.05], [-0.57, 3.45, 53.05], [-13.54, 8.06, 52.98], [-1.61, 2.02, 51.14], [-12.53, 9.49, 51.13], [-14.56, 6.63, 51.13], [-11.66, 11.08, 49.35], [-0.65, 3.51, 49.31], [-11.36, 6.57, 49.31], [-13.54, 8.06, 49.29], [-14.57, 6.58, 47.5], [-12.51, 9.54, 47.51], [-1.61, 2.02, 47.47], [-11.66, 11.08, 45.6], [-11.26, 6.52, 45.56], [-0.75, 3.55, 45.56], [-12.28, 5.03, 43.78], [-12.61, 9.59, 43.76], [-14.47, 6.53, 43.76], [-10.4, 8.06, 43.72], [-0.74, 3.6, 41.93], [-11.27, 6.47, 41.93], [-11.66, 11.08, 41.92], [-12.29, 5.04, 40.01], [-14.41, 6.45, 39.99], [-12.67, 9.65, 40.01], [-13.55, 8.07, 38.2], [-11.32, 6.52, 38.12], [-0.72, 3.5, 38.22], [-11.71, 11.08, 38.11], [2.19, 3.65, 36.41], [-14.32, 6.49, 36.37], [0.09, 4.99, 36.41], [-4.75, 2.02, 56.41], [-6.74, 3.41, 56.7], [1.02, 6.67, 56.71], [-4.12, 8.06, 54.92], [-1.96, 6.52, 54.81], [-3.77, 3.56, 54.81], [-6.0, 5.04, 54.92], [1.13, 6.63, 53.05], [-6.86, 3.45, 53.05], [-4.75, 2.01, 52.98], [-4.12, 8.06, 51.14], [-3.73, 3.45, 51.13], [-1.99, 6.63, 51.13], [-2.86, 5.04, 49.35], [-6.93, 3.51, 49.31], [1.21, 6.57, 49.31], [-4.75, 2.01, 49.29], [-2.01, 6.58, 47.5], [-3.72, 3.5, 47.51], [-4.12, 8.06, 47.47], [-2.86, 5.04, 45.6], [1.31, 6.52, 45.56], [-7.03, 3.55, 45.56], [0.28, 5.03, 43.78], [-3.82, 3.55, 43.76], [-1.9, 6.53, 43.76], [-1.61, 2.01, 43.72], [-7.02, 3.6, 41.93], [1.29, 6.47, 41.93], [-2.86, 5.04, 41.92], [0.29, 5.03, 40.04], [-1.81, 6.46, 40.1], [-3.91, 3.58, 40.12], [-4.75, 2.02, 38.28], [1.18, 6.5, 38.11], [-6.92, 3.54, 38.15], [-2.86, 5.0, 38.3], [-3.8, 3.5, 36.54], [-1.95, 6.55, 36.56], [-5.79, 5.03, 36.45]], "largest_force_eV_per_A": 0.046}, "run_times": ["structure search with the learned potential PET-MAD and D3 (280 atoms): 439 s on 16 vCPUs (AMD EPYC).", "r²SCAN+rVV10 potentials and edges of a bulk crystal in our DFT code, 2 runs (16 to 20 atoms): 6 to 7 s each on 16 vCPUs (AMD EPYC).", "HSE06 band edges of a bulk crystal in our DFT code (16 atoms): 11 s on 16 vCPUs (AMD EPYC).", "HSE06 band edges of a bulk crystal in our DFT code (20 atoms): 10 s on 60 vCPUs (AMD EPYC).", "r²SCAN+rVV10 relaxation of a slab in our DFT code, 5 runs (120 to 280 atoms): 42 to 1,647 s each on 16 vCPUs (Intel Xeon).", "r²SCAN+rVV10 single point of a slab in our DFT code, 2 runs (280 atoms): 636 to 644 s each on 60 vCPUs (AMD EPYC, Intel Xeon).", "r²SCAN+rVV10 single point of a slab in our DFT code, 3 runs (120 to 160 atoms): 110 to 255 s each on 16 vCPUs (Intel Xeon)."]}